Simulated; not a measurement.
{"formula": "Ca6CoN5", "space_group": "P6_3/mcm", "property": "effective masses", "method": {"name": "r²SCAN without spin–orbit coupling or phonons, as the bare bands' conductivity masses, averaged over each edge's carriers at 300 K", "program": "The DFT code and BoltzTraP2 26.3.1", "known_error": "We have no test on magnets or on bands as narrow as its electrons' and holes', whose masses depend strongly on the functional, and whose real carriers often hop as small polarons."}, "notes": ["A carrier's mass is the harmonic mean over directions.", "The distance to the next band is the least at one k-point, among the states within 0.1 eV of the edge.", "The masses are averaged over magnetic domains.", "The moments are held in their order, which a real crystal may have lost at 300 K. Another order, even of nearly the same energy, can halve or double a heavy mass.", "The remaining notes are on the crystal's structure and ground state.", "r²SCAN can choose the wrong magnetic order, or give one to a crystal that really has none."], "caution": "Some of these results are doubtful; see the notes after them.", "structure": {"cell": {"a": 6.234, "c": 12.082}, "sites": [["Ca", "12k", 0.4003, 0, 0.1221], ["Co", "2a", 0, 0, 0.25], ["N", "4d", "1/3", "2/3", 0], ["N", "6g", 0.7085, 0, 0.25]], "relaxed_in": "r²SCAN", "starting_structure": "a guess, made by putting other elements into another crystal's structure, and relaxing or resizing it with learned potentials"}, "values": {"electron_mass_mₑ": 26, "electron_masses_by_direction_mₑ": {"in the ab plane": 27, "along c": 23}, "electron_density_of_states_mass_mₑ": 17, "effective_density_of_conduction_states_at_300_K_per_cm3": 1.7e+21, "distance_to_the_next_conduction_band_of_its_spin_eV": 0.0, "hole_mass_mₑ": 3.8, "hole_masses_by_direction_mₑ": {"in the ab plane": 2.8, "along c": 14}, "hole_density_of_states_mass_mₑ": 5.5, "effective_density_of_valence_states_at_300_K_per_cm3": 3.2e+20, "distance_to_the_next_valence_band_of_its_spin_eV": 0.0}, "ground_state": {"method": "r²SCAN", "program": "dft", "energy_above_hull_meV_per_atom": 0, "magnetic_order": "antiferromagnetic"}, "notes_on_the_results": {"notes": ["The gap of these bands, 0.90 eV, is well under HSE06's, 1.85, but HSE06 can overstate the gaps of such compounds, so either may be the nearer.", "The magnetic cell is twice as large as the crystal's primitive cell. That folds the bands, so the next band can be the same one, brought from another wavevector.", "The remaining notes are on the crystal's structure and ground state.", "Without a U, the gap in r²SCAN of a compound with moments on an open d shell can be several times too narrow."]}, "run_times": {"this_property": ["r²SCAN single point with band energies, 8 runs (48 atoms, 54 k-points, spin-polarised): from 36 s (bands at 2 k-points) to 4.6 min (bands at 160 k-points) on 16 vCPUs (AMD EPYC), summing to 23 min.", "BoltzTraP2, band interpolation and Boltzmann transport (48 atoms, 20 bands, 217 irreducible k-points): 5 s on 4 vCPUs (AMD EPYC).", "Together these used 6.1 vCPU-hours."]}}